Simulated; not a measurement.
{"series": "Ir clusters on Al(111)", "what_changes": "the number of atoms", "about": "These values are gathered from the members' own records, and the series may have further members that aren't given here. A pair of members is compared in the methods that have both. The methods disagree on it if two put it in opposite orders, each by more than any stated margin, and it's otherwise too close to tell if one is within that margin. Signs are counted likewise. A percentage is null where the mean size is within the margin. Agreement between methods doesn't show that they're right.", "quantities": [{"quantity": "energy per atom over the bulk metal, in eV", "methods_and_checks": ["Slab DFT in our DFT code, on the lowest flat and heaped clusters that a search with learned potentials and DFT found. Each semilocal method relaxed those, and any hybrid's or VASP's values are single points. A positive binding is a gain. One that breaks or much stretches a bond of the slab counts as reacted, and is used only where no other was found, or where most clusters react. A cluster is heaped if an atom sits on top of others, or stands over 1.2 Å above one and clearly further from the slab, so an upright one counts. Any other is called flat, and can be tilted, puckered or even three-dimensional. Either may be a saddle. This method missed our own marks against measurements. In r²SCAN+rVV10, dimers' binding on metals had a median error of 47% (0.09 eV; always guessing the measured median gives 34%), too strong in 6 of 14, with the right sign in 10 of 11 changes over 0.1 eV. Lone atoms' binding, nearly all on metals, had a median error of 26% (0.53 eV; always guessing the measured median gives 15%), too strong in 21 of 26, with the right sign in 48 of 62 changes over 0.1 eV. Whether the flat cluster of six is the lower gave the observed wetting in 50 of 59 pairs, and wrongly said 'wets' in 9 and 'does not wet' in 0, while guessing that metals alone are wetted gets 50. No nitride, silica or passivated face was among these. The search can miss a form's lowest cluster, and the slab, its mesh or a sheet's cell can be too small. A search of twice the effort from another seed, on 25 random pairs whose surface mostly stays intact, ended over 0.1 eV lower for 8 of 129 structures and as much higher for 1 (by at most 1.2 eV, or 11% of that one's binding against free atoms). It found 6 forms that the first hadn't, and missed 3. With a denser mesh (and a metal one layer thicker) or a wider sheet, the binding per atom of 12 clusters of four against free atoms moved by at most 0.09 eV (2%). Heaped less flat moved by at most 0.11 eV (10% of its mean size), but for one case whose new search missed the lowest heap, by 2.0 eV."], "members": [{"member": "2 atoms", "note": "The surface reacts, and a lower structure may well have been missed.", "r²SCAN+rVV10": -1.25, "RPBE": -1.32, "PBEsol": -1.18}, {"member": "3 atoms", "note": "The surface reacts, and a lower structure may well have been missed.", "r²SCAN+rVV10": -1.55, "RPBE": -1.54, "PBEsol": -1.43}], "agreement": {"margin": 0.04, "all methods": {"on_each_member's_sign": {"agree": 2, "disagree": 0}, "on_each_pair's_order": {"agree": 1, "disagree": 0}}, "RPBE against r²SCAN+rVV10": {"on_each_member's_sign": {"agree": 2, "disagree": 0}, "on_each_pair's_order": {"agree": 1, "disagree": 0}, "mean_difference": -0.03, "mean_absolute_difference_as_percent_of_the_mean_size": 2.9, "mean_absolute_difference_in_changes_between_members_as_percent_of_their_mean_size": 26.7}, "PBEsol against r²SCAN+rVV10": {"on_each_member's_sign": {"agree": 2, "disagree": 0}, "on_each_pair's_order": {"agree": 1, "disagree": 0}, "mean_difference": 0.095, "mean_absolute_difference_as_percent_of_the_mean_size": 6.8, "mean_absolute_difference_in_changes_between_members_as_percent_of_their_mean_size": 16.7}}}]}